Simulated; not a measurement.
{"film": "amorphous In–Ga–Zn oxide (In:Ga:Zn = 1:2:1)", "defect": "one F in place of an O", "series": "F atoms in place of O in amorphous In–Ga–Zn oxide (In:Ga:Zn = 1:2:1), from site to site", "method": "Plane-wave PAW DFT in our DFT code, at the one k-point (¼, ¼, ¼) and at the film's own fixed lattice. r²SCAN found the structures, with the middle of a smooth cutoff at 330 eV in the searches and then at 540 eV. HSE06, DD-PBE0 and HISS are single points at those structures, at 510 eV. DD-PBE0 has 1/ε∞ = 0.287 of exact exchange, by the film's calculated ε∞, and HISS is a double range-separated hybrid. An even number of electrons was relaxed without spin, and then tested for a lower magnetic state in r²SCAN, but not in the hybrids. \"HSE06, relaxed\" is no single point, but has each structure converged again in HSE06. At each charge DFT relaxed starting structures about the site. Where a first round of those gave a form of the wanted sort, with an even number of electrons, a learned potential proposed more. The lowest form of that sort was taken, which needn't be the lowest in the cell. Where hops were searched, it then settled, step by step, into any lower minimum that it reaches with its charge kept, either over less than 0.2 eV or, if that minimum is no hop away, by a way no higher than its lowest hop. The film wasn't annealed about it. At +1 it's the ion F⁻ at the chosen O's site, or within 2.5 Å of it. At −1, r²SCAN searched for a form that traps two further electrons on metals, of which one lies within 4.2 Å of that site or of the ion. Where there is none, or the level (+1/−1) lies over the conduction edge, it's a shallow donor as far as this search shows, and any such trap is at most metastable. Its starts had the ion at or beside its site, so that form and level are for an ion that has had no time to diffuse away. Parting into a neutral vacancy and a distant ion is often lower, and is estimated apart, where both were calculated. That adds the vacancy's formation energy to that of the added ion that is its cell's lowest in r²SCAN, with no interaction or barrier. Charge 0 wasn't searched, since all three traps of one electron that we tested gave it to the band in a larger cell. A hop moves the defect by over 1.5 Å, or changes which anions are bonded to each other. It keeps its charge all the way, and in r²SCAN has a barrier back of at least 0.15 eV. Ways on which the charge leaves for a band weren't aimed at, and don't count. A move of under 2.5 Å counts only if the ion both loses a metal and gains one. Changing places with an O was hardly searched. A hop may only cross the void that it's in, and leaving that can take several times as much, so the lowest doesn't show how mobile it is. Its hops were aimed at places between the film's atoms. Most leave its own site vacant, though an O may move in. Those by way of a second vacancy, which may be far lower, weren't searched. A hop's barrier is r²SCAN's highest saddle over the start, with no zero-point energy or correction for images. Where it has several, those within 0.1 eV of that one were tested too, and some lower ones, as where its prefactor is large. Its rate adds the waiting time over any of them that lengthens the wait by a quarter or more in some method. An untested one may still be the slowest. A rate is along that one way, and counts no time in any minimum but the start. A hop's end may fall further. A single hop may be undone, so these aren't the activation energies of diffusion. Climbing-image nudged elastic bands (NEBs) ran towards the likeliest neighbouring minima. A saddle was sought at each hump, and any that converged was relaxed down both sides, until saddles, or NEBs with no hump, joined the two ends, or a few rounds had run. The lowest hops found are given, with each sort of end in turn. Rates are from harmonic transition-state theory with quantum modes and no thermal expansion, times Skodje and Truhlar's tunnelling factor for a parabolic barrier. A prefactor is one saddle's rate divided by exp(−barrier/kT), so it includes the zero-point energy, which the barrier leaves out. Every method's rate has r²SCAN's prefactor, in which any other mode within 15 cm⁻¹ of zero counts as 15. The modes are the whole cell's, at the lower cutoff. Structures and charges are r²SCAN's. A way that was still unjoined after a few rounds of NEBs was dropped, unless those put it under every joined hop, in which case more were run. In, Ga and Zn count as bonded to O, F or N within 2.65, 2.35 and 2.5 Å, and to Cl within 0.35 more. Two anions are bonded within 2.1 Å, or 2.3 with Cl. A metal's count of O leaves out an added O₂. Its bond to O is broken or made if it passes that length by 0.15 Å on both sides.", "film's_making": "The film is modelled by 8 cubic, periodic and stoichiometric cells of 171 atoms, with no surface and no hydrogen of their own. A learned potential cooled each from a melt, at 10 K/ps from 1,900 to 700 K, at no pressure. r²SCAN relaxed the cells to zero pressure, though a cube keeps a shear stress of about 1 GPa, and aged them: it put a vacancy (neutral, and +2) or a proton at each O, or a hydride beside each metal atom, relaxed, undid that and relaxed again, and kept any form that was over 0.04 eV lower with no O–O or metal–metal bond. A wider search can still find lower ones. A sputtered or ALD film isn't made so, and its structure may differ.", "known_errors": "At 14 sites of seven such defects in two compositions, r²SCAN's search was repeated with about twice the starts and paths. Two, of F and Cl in an O's place, found lower starts and hadn't ended. Of the others' 14 lowest barriers, eight stayed within 0.05 eV, and six fell, by 3 to 23%, so a lower hop is often missed. Converged again in cells four times as large, in r²SCAN at the lower cutoff, 13 barriers moved by 0.06 eV (root mean square; 4% of their mean), and one of them by about 20%. Another, which moves 26 atoms, didn't converge there. At the same structures, 94 r²SCAN barriers, none of them O₂'s, differed in VASP by 0.05 eV (root mean square; 4% of their mean), and the oxide ion's by 9%. Against the RPA at the same structures, 131 barriers of F, Cl, N₂ and the oxide ion differed by 8% in r²SCAN, 4% in HSE06, 5% in DD-PBE0 and 14% in HISS (root mean squares, over their mean of 1.3 eV). These defects' prefactors weren't tested, and nor was the harmonic approximation.", "lab_check": "We know of no measured barrier or rate that is surely this defect's, so these values are unchecked.", "cell": {"atoms": "In18 Ga36 Zn18 O99", "side_Å": 12.97, "film's_density_g/cm³": 5.66}, "site": "cell 4, site 90 (GaZn3), an O that was chosen at random, apart from its cell's others", "charges": [{"charge": "+1", "start": {"it_is": "a fluoride ion", "its_anions": [{"atom": "F", "its_metals_(and_how_many_O_each_has)": "Zn at 2.00 Å (3 O), Zn at 2.03 Å (3 O), Zn at 2.11 Å (3 O)", "Bader_charge_e": -0.79}]}, "search": "18 relaxations at neighbouring places, 7 NEBs and 8 saddles, some of which may be the same", "hops": [{"hop": "F moves to another place", "its_move_Å": 4.86, "its_metals": {"kept": "none", "lost": "Zn3", "gained": "GaZn"}, "from_its_site_at_the_start_and_the_end_Å": [0.7, 5.0], "an_O_ends_within_1_Å_of_where_it_was": false, "saddles_on_the_way": 1, "film's_change": {"furthest_move": "F by 4.86 Å", "move_over_0.5_Å": "1 F, 3 Zn and 3 O", "bonds_broken": "1 Ga–O and 1 Zn–O", "bonds_made": "3 Zn–O"}, "saddle": {"its_unstable_mode_moves_most": "F", "its_anions": [{"atom": "F", "its_metals_(and_how_many_O_each_has)": "Ga at 2.09 Å (4 O), Zn at 2.10 Å (4 O)", "Bader_charge_e": -0.81}], "atoms_within_3.5_Å_of_the_moving_F_xyz": "F 0.00 0.00 0.00; Ga 0.60 0.36 1.97; Zn -1.15 -0.16 -1.76; Ga 2.10 0.97 -0.83; O 0.74 1.13 -2.13; O 2.10 1.00 1.01; O -0.52 -1.13 2.25; Zn 0.82 -2.23 1.47; O -2.15 1.41 -1.16; Zn -0.57 2.59 -1.08; O -2.56 -1.26 -0.47; In -2.49 -1.06 1.76; O 2.17 -2.55 0.14", "imaginary_wavenumber_cm⁻¹": 78}, "end": {"it_is": "a fluoride ion", "its_anions": [{"atom": "F", "its_metals_(and_how_many_O_each_has)": "Ga at 1.88 Å (4 O), Zn at 2.18 Å (4 O)", "Bader_charge_e": -0.8}]}, "end_over_the_start_eV": {"r²SCAN": 0.78, "HSE06": 0.91, "DD-PBE0": 0.94, "HISS": 1.1, "HSE06, relaxed": 0.91}, "barrier_eV": {"r²SCAN": 1.57, "HSE06": 1.73, "DD-PBE0": 1.78, "HISS": 1.99, "HSE06, relaxed": 1.74}, "barrier's_range_across_methods": {"eV": 0.43, "percent_of_their_mean": 24}, "zero-point_change_eV": -0.06, "rates": {"100 °C": {"prefactor_THz": 44.0, "log10_of_the_rate_per_second": {"r²SCAN": -7.5, "HSE06": -9.7, "DD-PBE0": -10.4, "HISS": -13.3, "HSE06, relaxed": -9.8}, "range_in_decades": 5.8}, "250 °C": {"prefactor_THz": 34.0, "log10_of_the_rate_per_second": {"r²SCAN": -1.6, "HSE06": -3.1, "DD-PBE0": -3.6, "HISS": -5.7, "HSE06, relaxed": -3.2}, "range_in_decades": 4.1}, "400 °C": {"prefactor_THz": 31.0, "log10_of_the_rate_per_second": {"r²SCAN": 1.7, "HSE06": 0.5, "DD-PBE0": 0.2, "HISS": -1.4, "HSE06, relaxed": 0.5}, "range_in_decades": 3.2}}}], "barriers_of_the_other_hops_that_were_found,_in_r²SCAN_at_the_lower_cutoff_eV": [2.43, 2.46, 2.97, 3.0]}], "note_on_the_runs": "A run of rough relaxations has up to four, with the time of all and the steps of the longest.", "run_times": ["rough r²SCAN relaxations of a search, in our DFT code, 5 runs (171 atoms): 583 to 1,270 s each on 4 vCPUs (AMD EPYC, Intel Xeon).", "rough r²SCAN bands, with their saddles and descents, in our DFT code, 7 runs (171 atoms): 647 to 3,878 s each on 4 vCPUs (AMD EPYC, Intel Xeon).", "r²SCAN saddle search and single point, in our DFT code (171 atoms): 218 s on 8 vCPUs (AMD EPYC).", "single points in HSE06, DD-PBE0, HISS, with the search for lower states, in our DFT code, 2 runs (171 atoms): 978 to 1,990 s each on 16 vCPUs (AMD EPYC, Intel Xeon).", "HSE06 saddle search and single point, in our DFT code (171 atoms): 831 s on 16 vCPUs (AMD EPYC).", "r²SCAN relaxation and single point, in our DFT code (171 atoms): 528 s on 8 vCPUs (Intel Xeon).", "HSE06 relaxation and single point, in our DFT code (171 atoms): 818 s on 16 vCPUs (Intel Xeon).", "the whole cell's rough r²SCAN force constants, by finite differences, in our DFT code, 2 runs (171 atoms): 14,068 to 16,117 s each on 4 vCPUs (AMD EPYC)."]}